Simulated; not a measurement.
{"material": "P-3m1 SnS₂(0001) on F-43m ZnS(111)A", "family": "junctions of semiconductors and insulators", "design": {"substrate": "ZnS", "film": "SnS2", "fit": 1}, "method": "One abrupt interface between two stoichiometric slabs in vacuum, at 0 K, with the film strained to the substrate. Indices are on the axes of each space group's standard setting. Each crystal was relaxed beforehand in r²SCAN+rVV10 in VASP. The learned potential PET-MAD ranked its faces and endings, and with D3 chose the arrangement, and but for magnetic metals and some other magnets set the film's thinning and inner displacements and each slab's far face, which DFT holds as they are. r²SCAN+rVV10 in our DFT code (PAW, 480 eV, dipole correction) relaxed up to 6 Å on each side of the interface, and the same atoms of each slab alone, for up to three pairs of endings. The values are those of the pair with the highest work of separation less the cost of its two cuts, which is the potential's less what the bare slabs gain in DFT. Band edges are those of the unstrained bulk crystals in HSE06, plus any spin–orbit shift from r²SCAN in VASP, lined up by the atoms' potentials in each slab's middle, and followed to the interface along any field there.", "check_against_measurements": {"summary": "The valence offsets were compared with published measurements on 103 pairs, whatever face was measured, and the conduction offsets on 40, many of them derived from measured gaps. They were 0.91 and 0.93 eV off (root mean square). Half of the valence offsets were within 0.38 eV, but 19 missed by over 1 eV, and the worst by 3.9 eV. Sorted afterwards, those with a face that is said to be made neutral by a partly filled plane, or with a warning of a field, did no better than predicting no change, and those with a gap of over 6 eV were about 1.2 eV off. The work and the dipole are unchecked. About a fifth of the library was added after this comparison: most of its magnets, ordered alloys and semimetals, every crystal of over 24 atoms, and those with Pr, Nd or a noble gas.", "properties": {"valence offset": {"bar": "missed, with a mean error in a change of 0.92 eV, against a bar of 0.35 and 1.76 for predicting no change", "least_change_taken_as_resolved": "0.95 eV"}, "conduction offset": {"bar": "missed, with a mean error in a change of 0.70 eV, against a bar of 0.35 and 1.42 for predicting no change", "least_change_taken_as_resolved": "0.95 eV"}}}, "known_limit": "Our DFT code often warns that a k-mesh, which is shifted off Γ, lacks the crystal's symmetry. For 107 bulk crystals with that warning, the HSE06 gaps were within 0.1 eV of VASP's. Its effect on the slabs is untested.", "warnings": ["Nothing tests how far the two crystals would react in time, or whether this interface could be grown. Other faces, endings or oxygen contents can give very different values."], "caution": "Some of these results are doubtful; see the notes after them.", "substrate": {"formula": "ZnS", "space_group": "F-43m", "lattice_lengths_A": [5.37, 5.37, 5.37], "face": "(111)A", "cells_in_the_ending": 4, "outer_planes_before_relaxing": "Zn₃, S₄ at 0.8 Å", "on_the_relaxed_bare_face": "each element's outermost atom lies at a depth of 0.0 Å for Zn and 0.1 Å for S", "hse06_gap_eV": 3.4, "r2scan_rvv10_gap_without_spin_orbit_coupling_eV": 2.7, "spin_orbit_coupling_included": true, "bare_ionisation_energy_eV": 5.96, "bare_electron_affinity_eV": 2.56}, "film": {"formula": "SnS2", "space_group": "P-3m1", "lattice_lengths_A": [3.664, 3.664, 5.928], "face": "(0001)", "cells_in_the_ending": 1, "outer_planes_before_relaxing": "S, Sn at 1.5 Å, S at 2.9 Å", "on_the_relaxed_bare_face": "each element's outermost atom lies at a depth of 0.0 Å for S and 1.4 Å for Sn", "note": "The lattice lengths are the unstrained crystal's, and the bare levels the strained film's.", "hse06_gap_eV": 2.28, "r2scan_rvv10_gap_without_spin_orbit_coupling_eV": 1.69, "spin_orbit_coupling_included": true, "bare_ionisation_energy_eV": 7.41, "bare_electron_affinity_eV": 5.12}, "fit": "4 cells of SnS₂(0001) on 4 of ZnS(111)A, with [2-1-10] along [10-1], in 50.0 Å² and 112 atoms; the film is strained by +3.6% and +3.6% in the plane and −3.3% along its normal", "values": {"valence_offset_eV": -1.48, "conduction_offset_eV": -2.6, "work_of_separation_J_per_m2": 0.43, "shortest_distance_across_A": 2.62, "interface_dipole_eV": -0.04, "alignment": "staggered (type II), with the lower conduction edge in SnS₂ and the higher valence edge in ZnS"}, "standard_errors": {}, "definitions": {"valence_offset_eV": "The film's valence edge less the substrate's.", "conduction_offset_eV": "The film's conduction edge less the substrate's.", "work_of_separation_J_per_m2": "The energy to part the interface into two relaxed slabs, with the film still strained.", "shortest_distance_across_A": "The shortest distance between an atom of the substrate and one of the film.", "interface_dipole_eV": "How far joining raises the film's levels against the substrate's, from where a common vacuum level puts them."}, "search": ["the learned potential PET-MAD, with D3's dispersion, relaxed 32 placings of 2 pairs of endings, and has a work of separation of 0.56 J/m² for this one", "ZnS(111)A is made neutral by a partly filled outer plane, and ends, before relaxing and in 4 cells of its face, in Zn₃, S₄ at 0.8 Å", "SnS₂ ends, before relaxing and in one cell of its face, in S, Sn at 1.5 Å, S at 2.9 Å"], "other_endings": ["in the same DFT with ZnS ending in S, Zn₄ at 2.3 Å, which ranks 0.29 J/m² behind: valence offset +0.18 eV, conduction offset −0.94 eV, dipole +0.65 eV and work of separation 0.33 J/m², with a bare ionisation energy of 6.93 eV for ZnS and S–S nearest across (its joined cell's furthest atom, of S, moved 1.16 Å; less sure, for next to no gap in the joined cell and a rearranged bare slab)"], "bonding": "shortest distance across 2.62 Å (S–Zn, the film's atom first); contacts within 1.17 times their covalent radii and 0.7 Å of both atoms' shortest: S–Zn 6.0 per nm² at 2.62 Å", "structure": {"cell_A": [[7.595, 0.0, 0.0], [-3.798, 6.577, 0.0], [0.0, 0.0, 60.48]], "symbols": "Zn S S S S Zn Zn Zn Zn S S S S Zn Zn Zn Zn S S S S Zn Zn Zn Zn S S S S Zn Zn Zn Zn S S S S Zn Zn Zn Zn S S S S Zn Zn Zn Zn S S S S Zn Zn Zn Zn S S S S Zn Zn Zn S Sn S S Sn S S Sn S S Sn S S Sn S S Sn S S Sn S S Sn S S Sn S S Sn S S Sn S S Sn S S Sn S S Sn S S Sn S S Sn S", "substrate_atoms": 64, "positions_from_the_learned_potential_A": [[-0.0, 6.57, 7.45], [0.0, 4.47, 8.28], [1.97, 1.06, 8.27], [3.8, 4.39, 8.18], [5.62, 1.06, 8.26], [2.04, 5.41, 9.17], [3.8, 2.35, 9.16], [-2.04, 5.41, 9.17], [-0.0, 2.19, 8.85], [1.91, 5.48, 11.46], [3.8, 2.2, 11.46], [-1.9, 5.48, 11.47], [-0.0, 2.19, 11.26], [0.0, 0.03, 12.18], [-1.87, 3.27, 12.18], [3.8, 0.0, 12.18], [1.87, 3.28, 12.18], [-0.0, 0.0, 14.5], [-1.9, 3.29, 14.5], [3.8, 0.0, 14.5], [1.9, 3.29, 14.5], [1.9, 1.1, 15.28], [-0.0, 4.38, 15.28], [5.7, 1.1, 15.28], [3.8, 4.38, 15.28], [1.9, 1.1, 17.6], [-0.0, 4.38, 17.6], [5.7, 1.1, 17.6], [3.8, 4.38, 17.6], [3.8, 2.19, 18.38], [1.9, 5.48, 18.38], [-0.0, 2.19, 18.38], [-1.9, 5.48, 18.38], [3.8, 2.19, 20.7], [1.9, 5.48, 20.7], [-0.0, 2.19, 20.7], [-1.9, 5.48, 20.7], [-1.9, 3.29, 21.48], [-0.0, 0.0, 21.48], [1.9, 3.29, 21.48], [3.8, 0.0, 21.48], [-1.9, 3.29, 23.81], [-0.0, 0.0, 23.81], [1.9, 3.29, 23.81], [3.8, 0.0, 23.81], [-0.0, 4.38, 24.58], [1.9, 1.1, 24.58], [3.8, 4.38, 24.58], [5.7, 1.1, 24.58], [-0.0, 4.38, 26.9], [1.89, 1.09, 26.88], [3.8, 4.38, 26.88], [5.7, 1.09, 26.89], [1.9, 5.47, 27.72], [3.79, 2.18, 27.63], [-1.91, 5.48, 27.72], [-0.0, 2.18, 27.73], [2.03, 5.55, 30.01], [3.8, 2.18, 29.97], [-2.03, 5.54, 30.01], [-0.0, 2.04, 30.02], [-1.8, 3.34, 30.39], [-0.0, 6.45, 30.38], [1.79, 3.34, 30.38], [-0.01, 2.18, 53.03], [-0.01, 4.37, 51.61], [1.88, 3.27, 50.2], [-0.01, 2.17, 47.28], [-0.01, 4.37, 45.87], [1.89, 3.27, 44.45], [-0.01, 2.17, 41.55], [-0.01, 4.37, 40.13], [1.89, 3.27, 38.72], [-0.01, 2.19, 35.83], [-0.01, 4.37, 34.44], [1.89, 3.28, 32.99], [3.78, 2.18, 53.03], [3.78, 4.37, 51.61], [5.68, 3.27, 50.2], [3.78, 2.17, 47.28], [3.78, 4.37, 45.87], [5.68, 3.27, 44.45], [3.78, 2.17, 41.55], [3.78, 4.37, 40.13], [5.68, 3.27, 38.72], [3.79, 2.18, 35.78], [3.79, 4.4, 34.41], [5.69, 3.28, 32.99], [-1.91, 5.47, 53.03], [1.88, 1.08, 51.61], [-0.02, 6.56, 50.2], [-1.91, 5.46, 47.28], [1.89, 1.08, 45.87], [-0.01, 6.56, 44.45], [-1.91, 5.46, 41.55], [1.89, 1.08, 40.13], [-0.01, 6.56, 38.72], [-1.9, 5.46, 35.83], [1.86, 1.07, 34.41], [-0.01, 6.56, 32.99], [1.88, 5.47, 53.03], [5.68, 1.08, 51.61], [3.78, 6.56, 50.2], [1.89, 5.46, 47.28], [5.68, 1.08, 45.87], [3.78, 6.56, 44.45], [1.89, 5.46, 41.55], [5.68, 1.08, 40.13], [3.78, 6.56, 38.72], [1.88, 5.46, 35.83], [5.71, 1.07, 34.41], [3.79, 6.56, 32.97]], "relaxed_positions_A": [[-0.0, 6.57, 7.45], [0.0, 4.47, 8.28], [1.97, 1.06, 8.27], [3.8, 4.39, 8.18], [5.62, 1.06, 8.26], [2.04, 5.41, 9.17], [3.8, 2.35, 9.16], [-2.04, 5.41, 9.17], [-0.0, 2.19, 8.85], [1.91, 5.48, 11.46], [3.8, 2.2, 11.46], [-1.9, 5.48, 11.47], [-0.0, 2.19, 11.26], [0.0, 0.03, 12.18], [-1.87, 3.27, 12.18], [3.8, 0.0, 12.18], [1.87, 3.28, 12.18], [0.0, 0.0, 14.5], [-1.9, 3.29, 14.5], [3.8, 0.0, 14.5], [1.9, 3.29, 14.5], [1.9, 1.1, 15.28], [0.0, 4.38, 15.28], [5.7, 1.1, 15.28], [3.8, 4.38, 15.28], [1.9, 1.1, 17.6], [0.0, 4.38, 17.6], [5.7, 1.1, 17.6], [3.8, 4.38, 17.6], [3.8, 2.19, 18.38], [1.9, 5.48, 18.38], [0.0, 2.19, 18.38], [-1.9, 5.48, 18.38], [3.8, 2.19, 20.7], [1.9, 5.48, 20.7], [0.0, 2.19, 20.7], [-1.9, 5.48, 20.7], [-1.9, 3.29, 21.48], [0.0, 0.0, 21.48], [1.9, 3.29, 21.48], [3.8, 0.0, 21.48], [-1.9, 3.29, 23.81], [0.0, 0.0, 23.81], [1.9, 3.29, 23.81], [3.8, 0.0, 23.81], [0.0, 4.38, 24.58], [1.9, 1.1, 24.58], [3.8, 4.38, 24.58], [5.7, 1.1, 24.58], [-0.0, 4.38, 26.91], [1.89, 1.09, 26.9], [3.8, 4.38, 26.9], [5.7, 1.09, 26.9], [1.91, 5.48, 27.72], [3.8, 2.19, 27.63], [-1.91, 5.48, 27.72], [-0.0, 2.18, 27.72], [2.02, 5.54, 30.03], [3.8, 2.18, 29.99], [-2.03, 5.55, 30.03], [-0.0, 2.04, 30.03], [-1.8, 3.34, 30.36], [-0.0, 6.45, 30.36], [1.8, 3.33, 30.36], [-0.02, 2.18, 53.06], [-0.02, 4.37, 51.64], [1.88, 3.28, 50.23], [-0.02, 2.18, 47.31], [-0.02, 4.37, 45.9], [1.88, 3.28, 44.48], [-0.02, 2.18, 41.58], [-0.02, 4.37, 40.16], [1.88, 3.28, 38.75], [-0.01, 2.19, 35.83], [-0.01, 4.37, 34.43], [1.88, 3.28, 32.98], [3.78, 2.18, 53.06], [3.78, 4.37, 51.64], [5.68, 3.28, 50.23], [3.78, 2.18, 47.31], [3.78, 4.37, 45.9], [5.68, 3.28, 44.48], [3.78, 2.18, 41.58], [3.78, 4.37, 40.16], [5.68, 3.28, 38.75], [3.78, 2.18, 35.78], [3.79, 4.4, 34.4], [5.7, 3.28, 32.98], [-1.92, 5.47, 53.06], [1.88, 1.09, 51.64], [-0.02, 6.57, 50.23], [-1.91, 5.47, 47.31], [1.88, 1.08, 45.9], [-0.02, 6.56, 44.48], [-1.91, 5.47, 41.58], [1.88, 1.08, 40.16], [-0.02, 6.56, 38.75], [-1.9, 5.47, 35.83], [1.86, 1.07, 34.4], [-0.0, 6.56, 32.98], [1.88, 5.47, 53.06], [5.68, 1.09, 51.64], [3.78, 6.57, 50.23], [1.88, 5.47, 47.31], [5.68, 1.08, 45.9], [3.78, 6.56, 44.48], [1.88, 5.47, 41.58], [5.68, 1.08, 40.16], [3.78, 6.56, 38.75], [1.88, 5.47, 35.83], [5.71, 1.07, 34.4], [3.79, 6.56, 32.96]], "largest_force_eV_per_A": 0.029}, "notes_on_the_results": {"warnings": ["ZnS's bare levels, and so the dipole, are those of its partly filled plane, and may be far from a real surface's. So may the line-up, where the crystals hardly bond.", "The joined cell has next to no gap in r²SCAN, so the offsets depend on how the states there are filled."]}, "run_times": ["structure search with the learned potential PET-MAD and D3 (112 atoms): 311 s on 16 vCPUs (AMD EPYC).", "r²SCAN+rVV10 potentials and edges of a bulk crystal in our DFT code, 2 runs (2 to 3 atoms): 4 s each on 16 vCPUs (AMD EPYC).", "HSE06 band edges of a bulk crystal in our DFT code, 2 runs (2 to 3 atoms): 7 to 9 s each on 16 vCPUs (Intel Xeon).", "r²SCAN+rVV10 relaxation of a slab in our DFT code, 5 runs (48 to 112 atoms): 33 to 978 s each on 16 vCPUs (AMD EPYC, Intel Xeon).", "r²SCAN+rVV10 single point of a slab in our DFT code, 5 runs (48 to 112 atoms): 37 to 128 s each on 16 vCPUs (AMD EPYC, Intel Xeon)."]}